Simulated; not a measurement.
{"material": "R-3m LaCuO₂(11-20) on P6₃mc CdS(10-10)", "family": "junctions of semiconductors and insulators", "design": {"substrate": "CdS", "film": "LaCuO2", "fit": 1}, "method": "One abrupt interface between two stoichiometric slabs in vacuum, at 0 K, with the film strained to the substrate. Indices are on the axes of each space group's standard setting. Each crystal was relaxed beforehand in r²SCAN+rVV10 in VASP. The learned potential PET-MAD ranked its faces and endings, and with D3 chose the arrangement, and but for magnetic metals and some other magnets set the film's thinning and inner displacements and each slab's far face, which DFT holds as they are. r²SCAN+rVV10 in our DFT code (PAW, 480 eV, dipole correction) relaxed up to 6 Å on each side of the interface, and the same atoms of each slab alone, for up to three pairs of endings. The values are those of the pair with the highest work of separation less the cost of its two cuts, which is the potential's less what the bare slabs gain in DFT. Band edges are those of the unstrained bulk crystals in HSE06, plus any spin–orbit shift from r²SCAN in VASP, lined up by the atoms' potentials in each slab's middle, and followed to the interface along any field there.", "check_against_measurements": {"summary": "The valence offsets were compared with published measurements on 103 pairs, whatever face was measured, and the conduction offsets on 40, many of them derived from measured gaps. They were 0.91 and 0.93 eV off (root mean square). Half of the valence offsets were within 0.38 eV, but 19 missed by over 1 eV, and the worst by 3.9 eV. Sorted afterwards, those with a face that is said to be made neutral by a partly filled plane, or with a warning of a field, did no better than predicting no change, and those with a gap of over 6 eV were about 1.2 eV off. The work and the dipole are unchecked. About a fifth of the library was added after this comparison: most of its magnets, ordered alloys and semimetals, every crystal of over 24 atoms, and those with Pr, Nd or a noble gas.", "properties": {"valence offset": {"bar": "missed, with a mean error in a change of 0.92 eV, against a bar of 0.35 and 1.76 for predicting no change", "least_change_taken_as_resolved": "0.95 eV"}, "conduction offset": {"bar": "missed, with a mean error in a change of 0.70 eV, against a bar of 0.35 and 1.42 for predicting no change", "least_change_taken_as_resolved": "0.95 eV"}}}, "known_limit": "Our DFT code often warns that a k-mesh, which is shifted off Γ, lacks the crystal's symmetry. For 107 bulk crystals with that warning, the HSE06 gaps were within 0.1 eV of VASP's. Its effect on the slabs is untested.", "warnings": ["Nothing tests how far the two crystals would react in time, or whether this interface could be grown. Other faces, endings or oxygen contents can give very different values."], "substrate": {"formula": "CdS", "space_group": "P6_3mc", "lattice_lengths_A": [4.149, 4.149, 6.761], "face": "(10-10)", "cells_in_the_ending": 1, "outer_planes_before_relaxing": "CdS, CdS at 1.2 Å", "on_the_relaxed_bare_face": "each element's outermost atom lies at a depth of 0.0 Å for S and 0.8 Å for Cd", "hse06_gap_eV": 2.19, "r2scan_rvv10_gap_without_spin_orbit_coupling_eV": 1.59, "spin_orbit_coupling_included": true, "bare_ionisation_energy_eV": 6.74, "bare_electron_affinity_eV": 4.55}, "film": {"formula": "LaCuO2", "space_group": "R-3m", "lattice_lengths_A": [3.832, 3.832, 16.906], "face": "(11-20)", "cells_in_the_ending": 1, "outer_planes_before_relaxing": "LaCuO₂, LaCuO₂ at 1.9 Å", "on_the_relaxed_bare_face": "each element's outermost atom lies at a depth of 0.0 Å for La, 0.0 Å for O and 0.0 Å for Cu", "note": "The lattice lengths are the unstrained crystal's, and the bare levels the strained film's.", "hse06_gap_eV": 3.82, "r2scan_rvv10_gap_without_spin_orbit_coupling_eV": 2.72, "spin_orbit_coupling_included": true, "bare_ionisation_energy_eV": 4.91, "bare_electron_affinity_eV": 1.09}, "fit": "3 cells of LaCuO₂(11-20) on 4 of CdS(10-10), with [1-100] along [0001], in 112.2 Å² and 216 atoms; the film is strained by +1.9% and −1.8% in the plane and +0.4% along its normal", "values": {"valence_offset_eV": -0.03, "conduction_offset_eV": 1.6, "work_of_separation_J_per_m2": 0.74, "shortest_distance_across_A": 2.28, "interface_dipole_eV": -1.85, "alignment": "between types I and II, as the two valence edges are nearly level"}, "standard_errors": {}, "definitions": {"valence_offset_eV": "The film's valence edge less the substrate's.", "conduction_offset_eV": "The film's conduction edge less the substrate's.", "work_of_separation_J_per_m2": "The energy to part the interface into two relaxed slabs, with the film still strained.", "shortest_distance_across_A": "The shortest distance between an atom of the substrate and one of the film.", "interface_dipole_eV": "How far joining raises the film's levels against the substrate's, from where a common vacuum level puts them."}, "search": ["the learned potential PET-MAD, with D3's dispersion, relaxed 32 placings, and has a work of separation of 0.74 J/m² for this one", "CdS ends, before relaxing and in one cell of its face, in CdS, CdS at 1.2 Å", "LaCuO₂ ends, before relaxing and in one cell of its face, in LaCuO₂, LaCuO₂ at 1.9 Å"], "other_endings": [], "bonding": "shortest distance across 2.28 Å (O–Cd, the film's atom first); contacts within 1.17 times their covalent radii and 0.7 Å of both atoms' shortest: O–Cd 3.6 per nm² at 2.28–2.39 Å, Cu–Cd 1.8 per nm² at 2.75–2.81 Å, La–S 3.6 per nm² at 2.88–3.49 Å", "structure": {"cell_A": [[0.0, 6.761, 0.0], [-16.597, 0.0, 0.0], [0.0, 0.0, 51.84]], "symbols": "Cd S Cd S Cd S Cd S Cd S Cd S Cd S Cd S Cd S Cd S Cd S Cd S Cd S Cd S Cd S Cd S Cd S Cd S Cd S Cd S Cd S Cd S Cd S Cd S Cd S Cd S Cd S Cd S Cd S Cd S Cd S Cd S Cd S Cd S Cd S Cd S Cd S Cd S Cd S Cd S Cd S Cd S Cd S Cd S Cd S Cd S Cd S Cd S La Cu O O La Cu O O La Cu O O La Cu O O La Cu O O La Cu O O La Cu O O La Cu O O La Cu O O La Cu O O La Cu O O La Cu O O La Cu O O La Cu O O La Cu O O La Cu O O La Cu O O La Cu O O La Cu O O La Cu O O La Cu O O La Cu O O La Cu O O La Cu O O La Cu O O La Cu O O La Cu O O La Cu O O La Cu O O La Cu O O", "substrate_atoms": 96, "positions_from_the_learned_potential_A": [[-10.37, 6.3, 7.41], [-10.37, 4.02, 6.65], [-12.45, 3.36, 7.89], [-12.45, 0.77, 8.04], [-8.3, 6.71, 10.46], [-8.3, 4.18, 10.36], [-10.37, 3.38, 11.59], [-10.37, 0.84, 11.59], [-10.37, 0.0, 13.98], [-10.37, 4.22, 13.98], [-12.45, 3.38, 15.18], [-12.45, 0.84, 15.18], [-8.3, 0.0, 17.57], [-8.3, 4.22, 17.57], [-10.37, 3.38, 18.77], [-10.37, 0.84, 18.77], [-10.37, 0.0, 21.17], [-10.37, 4.22, 21.17], [-12.42, 3.41, 22.34], [-12.45, 0.86, 22.36], [-8.35, 6.59, 24.64], [-8.29, 4.06, 24.84], [-10.22, 2.8, 25.85], [-10.37, 0.34, 26.03], [-6.22, 6.3, 7.41], [-6.22, 4.02, 6.65], [-8.3, 3.36, 7.89], [-8.3, 0.77, 8.04], [-4.15, 6.71, 10.46], [-4.15, 4.18, 10.36], [-6.22, 3.38, 11.59], [-6.22, 0.84, 11.59], [-6.22, 0.0, 13.98], [-6.22, 4.22, 13.98], [-8.3, 3.38, 15.18], [-8.3, 0.84, 15.18], [-4.15, 0.0, 17.57], [-4.15, 4.22, 17.57], [-6.22, 3.38, 18.77], [-6.22, 0.84, 18.77], [-6.22, 0.0, 21.17], [-6.22, 4.22, 21.17], [-8.27, 3.37, 22.39], [-8.32, 0.82, 22.32], [-4.05, 0.05, 24.63], [-4.29, 4.29, 24.69], [-6.23, 3.41, 26.25], [-6.23, 0.92, 25.46], [-2.07, 6.3, 7.41], [-2.07, 4.02, 6.65], [-4.15, 3.36, 7.89], [-4.15, 0.77, 8.04], [-16.6, 6.71, 10.46], [-16.6, 4.18, 10.36], [-2.07, 3.38, 11.59], [-2.07, 0.84, 11.59], [-2.07, 0.0, 13.98], [-2.07, 4.22, 13.98], [-4.15, 3.38, 15.18], [-4.15, 0.84, 15.18], [-0.0, 0.0, 17.57], [-0.0, 4.22, 17.57], [-2.07, 3.38, 18.77], [-2.07, 0.84, 18.77], [-2.07, 0.0, 21.17], [-2.07, 4.22, 21.17], [-4.16, 3.4, 22.34], [-4.13, 0.87, 22.26], [-0.12, 0.1, 24.82], [-0.08, 4.29, 24.74], [-2.26, 3.47, 25.79], [-2.17, 0.92, 26.09], [-14.52, 6.3, 7.41], [-14.52, 4.02, 6.65], [-16.6, 3.36, 7.89], [-16.6, 0.77, 8.04], [-12.45, 6.71, 10.46], [-12.45, 4.18, 10.36], [-14.52, 3.38, 11.59], [-14.52, 0.84, 11.59], [-14.52, 0.0, 13.98], [-14.52, 4.22, 13.98], [-16.6, 3.38, 15.18], [-16.6, 0.84, 15.18], [-12.45, 0.0, 17.57], [-12.45, 4.22, 17.57], [-14.52, 3.38, 18.77], [-14.52, 0.84, 18.77], [-14.52, 0.0, 21.17], [-14.52, 4.22, 21.17], [-0.03, 3.37, 22.32], [-0.0, 0.84, 22.39], [-12.5, 0.07, 24.72], [-12.27, 4.19, 24.87], [-14.5, 3.22, 25.15], [-14.58, 0.9, 25.91], [-11.61, 1.4, 45.19], [-8.86, 5.89, 45.08], [-10.63, 6.12, 45.13], [-7.1, 5.66, 45.13], [-11.64, 4.78, 43.47], [-8.86, 2.53, 43.36], [-10.64, 2.48, 43.39], [-7.08, 2.58, 43.39], [-11.62, 1.4, 41.44], [-8.86, 5.9, 41.48], [-10.66, 5.9, 41.48], [-7.06, 5.9, 41.47], [-11.62, 4.78, 39.56], [-8.86, 2.52, 39.55], [-10.65, 2.52, 39.56], [-7.06, 2.52, 39.56], [-11.62, 1.4, 37.63], [-8.86, 5.9, 37.63], [-10.65, 5.9, 37.63], [-7.06, 5.9, 37.63], [-11.62, 4.78, 35.71], [-8.86, 2.52, 35.71], [-10.65, 2.52, 35.71], [-7.06, 2.52, 35.71], [-11.62, 1.4, 33.78], [-8.86, 5.9, 33.78], [-10.65, 5.9, 33.78], [-7.06, 5.9, 33.78], [-11.67, 4.86, 31.87], [-8.89, 2.57, 31.89], [-10.67, 2.62, 31.88], [-7.09, 2.52, 31.9], [-11.6, 1.57, 29.89], [-8.78, 6.01, 30.0], [-10.56, 6.02, 29.99], [-6.99, 5.99, 29.92], [-5.82, 0.28, 28.19], [-8.79, 2.62, 28.29], [-10.54, 2.99, 28.13], [-7.03, 2.31, 28.23], [-0.54, 5.9, 45.19], [-14.4, 3.64, 45.08], [-16.16, 3.87, 45.13], [-12.63, 3.4, 45.13], [-0.57, 2.52, 43.47], [-14.39, 0.28, 43.36], [-16.17, 0.22, 43.39], [-12.61, 0.33, 43.39], [-0.56, 5.9, 41.44], [-14.39, 3.65, 41.48], [-16.19, 3.65, 41.48], [-12.6, 3.65, 41.47], [-0.56, 2.52, 39.56], [-14.39, 0.27, 39.55], [-16.19, 0.27, 39.56], [-12.59, 0.27, 39.56], [-0.56, 5.9, 37.63], [-14.39, 3.65, 37.63], [-16.19, 3.65, 37.63], [-12.59, 3.65, 37.63], [-0.56, 2.52, 35.71], [-14.39, 0.27, 35.71], [-16.19, 0.27, 35.71], [-12.59, 0.27, 35.71], [-0.56, 5.9, 33.78], [-14.39, 3.65, 33.78], [-16.19, 3.65, 33.78], [-12.59, 3.65, 33.78], [-0.46, 2.42, 31.89], [-14.43, 0.21, 31.79], [-16.23, 0.12, 31.81], [-12.62, 0.36, 31.86], [-0.9, 5.65, 29.85], [-14.4, 3.79, 29.91], [-16.18, 3.56, 29.93], [-12.61, 3.84, 29.88], [-11.59, 5.09, 28.11], [-14.53, 0.01, 28.5], [-16.31, 6.76, 28.36], [-12.76, 0.17, 28.56], [-6.07, 3.65, 45.19], [-3.33, 1.38, 45.08], [-5.1, 1.61, 45.13], [-1.57, 1.15, 45.13], [-6.11, 0.27, 43.47], [-3.32, 4.79, 43.36], [-5.1, 4.73, 43.39], [-1.54, 4.84, 43.39], [-6.09, 3.65, 41.44], [-3.33, 1.39, 41.48], [-5.13, 1.4, 41.48], [-1.53, 1.39, 41.47], [-6.09, 0.27, 39.56], [-3.32, 4.78, 39.55], [-5.12, 4.78, 39.56], [-1.53, 4.78, 39.56], [-6.09, 3.65, 37.63], [-3.32, 1.4, 37.63], [-5.12, 1.4, 37.63], [-1.53, 1.4, 37.63], [-6.09, 0.27, 35.71], [-3.32, 4.78, 35.71], [-5.12, 4.78, 35.71], [-1.53, 4.78, 35.71], [-6.09, 3.65, 33.78], [-3.32, 1.4, 33.78], [-5.12, 1.4, 33.78], [-1.53, 1.4, 33.78], [-6.1, 0.29, 31.91], [-3.36, 4.68, 31.95], [-5.15, 4.79, 31.88], [-1.58, 4.61, 31.96], [-6.16, 3.66, 29.96], [-3.28, 1.47, 30.08], [-5.05, 1.47, 30.07], [-1.51, 1.34, 29.98], [-0.32, 2.18, 28.16], [-3.55, 4.39, 28.07], [-5.31, 4.73, 27.95], [-1.8, 4.04, 28.02]], "relaxed_positions_A": [[-10.37, 6.3, 7.41], [-10.37, 4.02, 6.65], [-12.45, 3.36, 7.89], [-12.45, 0.77, 8.04], [-8.3, 6.71, 10.46], [-8.3, 4.18, 10.36], [-10.37, 3.38, 11.59], [-10.37, 0.84, 11.59], [-10.37, 0.0, 13.98], [-10.37, 4.22, 13.98], [-12.45, 3.38, 15.18], [-12.45, 0.84, 15.18], [-8.3, 0.0, 17.57], [-8.3, 4.22, 17.57], [-10.37, 3.38, 18.77], [-10.37, 0.84, 18.77], [-10.37, 0.0, 21.17], [-10.37, 4.22, 21.17], [-12.42, 3.4, 22.35], [-12.45, 0.86, 22.36], [-8.33, 6.61, 24.66], [-8.3, 4.07, 24.86], [-10.25, 2.81, 25.88], [-10.35, 0.35, 26.05], [-6.22, 6.3, 7.41], [-6.22, 4.02, 6.65], [-8.3, 3.36, 7.89], [-8.3, 0.77, 8.04], [-4.15, 6.71, 10.46], [-4.15, 4.18, 10.36], [-6.22, 3.38, 11.59], [-6.22, 0.84, 11.59], [-6.22, 0.0, 13.98], [-6.22, 4.22, 13.98], [-8.3, 3.38, 15.18], [-8.3, 0.84, 15.18], [-4.15, 0.0, 17.57], [-4.15, 4.22, 17.57], [-6.22, 3.38, 18.77], [-6.22, 0.84, 18.77], [-6.22, 0.0, 21.17], [-6.22, 4.22, 21.17], [-8.26, 3.37, 22.42], [-8.32, 0.82, 22.31], [-4.05, 0.06, 24.63], [-4.31, 4.31, 24.69], [-6.25, 3.42, 26.29], [-6.22, 0.96, 25.45], [-2.07, 6.3, 7.41], [-2.07, 4.02, 6.65], [-4.15, 3.36, 7.89], [-4.15, 0.77, 8.04], [-16.6, 6.71, 10.46], [-16.6, 4.18, 10.36], [-2.07, 3.38, 11.59], [-2.07, 0.84, 11.59], [-2.07, 0.0, 13.98], [-2.07, 4.22, 13.98], [-4.15, 3.38, 15.18], [-4.15, 0.84, 15.18], [0.0, 0.0, 17.57], [0.0, 4.22, 17.57], [-2.07, 3.38, 18.77], [-2.07, 0.84, 18.77], [-2.07, 0.0, 21.17], [-2.07, 4.22, 21.17], [-4.16, 3.4, 22.36], [-4.13, 0.88, 22.25], [-0.12, 0.12, 24.86], [-0.08, 4.32, 24.74], [-2.26, 3.52, 25.81], [-2.18, 0.96, 26.08], [-14.52, 6.3, 7.41], [-14.52, 4.02, 6.65], [-16.6, 3.36, 7.89], [-16.6, 0.77, 8.04], [-12.45, 6.71, 10.46], [-12.45, 4.18, 10.36], [-14.52, 3.38, 11.59], [-14.52, 0.84, 11.59], [-14.52, 0.0, 13.98], [-14.52, 4.22, 13.98], [-16.6, 3.38, 15.18], [-16.6, 0.84, 15.18], [-12.45, 0.0, 17.57], [-12.45, 4.22, 17.57], [-14.52, 3.38, 18.77], [-14.52, 0.84, 18.77], [-14.52, 0.0, 21.17], [-14.52, 4.22, 21.17], [-0.04, 3.37, 22.33], [-0.0, 0.84, 22.38], [-12.48, 0.06, 24.75], [-12.27, 4.2, 24.85], [-14.5, 3.23, 25.14], [-14.56, 0.93, 25.9], [-11.61, 1.39, 45.24], [-8.86, 5.89, 45.13], [-10.63, 6.12, 45.18], [-7.1, 5.65, 45.18], [-11.64, 4.77, 43.52], [-8.86, 2.53, 43.41], [-10.64, 2.47, 43.44], [-7.08, 2.58, 43.45], [-11.62, 1.39, 41.49], [-8.86, 5.9, 41.53], [-10.66, 5.9, 41.53], [-7.06, 5.89, 41.53], [-11.62, 4.77, 39.61], [-8.86, 2.52, 39.61], [-10.65, 2.52, 39.61], [-7.06, 2.52, 39.61], [-11.62, 1.39, 37.69], [-8.86, 5.9, 37.68], [-10.65, 5.9, 37.69], [-7.06, 5.9, 37.68], [-11.62, 4.77, 35.76], [-8.86, 2.52, 35.76], [-10.65, 2.52, 35.76], [-7.06, 2.52, 35.76], [-11.62, 1.39, 33.84], [-8.86, 5.9, 33.83], [-10.65, 5.9, 33.84], [-7.06, 5.9, 33.84], [-11.67, 4.86, 31.92], [-8.88, 2.56, 31.92], [-10.66, 2.62, 31.92], [-7.1, 2.5, 31.93], [-11.62, 1.56, 29.94], [-8.8, 5.99, 30.01], [-10.57, 6.03, 30.02], [-7.02, 5.96, 29.96], [-5.89, 0.26, 28.22], [-8.81, 2.64, 28.28], [-10.56, 2.98, 28.13], [-7.06, 2.31, 28.25], [-0.54, 5.9, 45.24], [-14.4, 3.63, 45.13], [-16.16, 3.86, 45.18], [-12.63, 3.4, 45.18], [-0.57, 2.52, 43.52], [-14.39, 0.28, 43.41], [-16.17, 0.22, 43.44], [-12.61, 0.32, 43.45], [-0.55, 5.9, 41.49], [-14.39, 3.64, 41.53], [-16.19, 3.65, 41.53], [-12.59, 3.64, 41.53], [-0.56, 2.52, 39.61], [-14.39, 0.26, 39.61], [-16.19, 0.26, 39.61], [-12.59, 0.26, 39.61], [-0.56, 5.9, 37.69], [-14.39, 3.64, 37.68], [-16.19, 3.64, 37.69], [-12.59, 3.64, 37.68], [-0.56, 2.52, 35.76], [-14.39, 0.26, 35.76], [-16.19, 0.26, 35.76], [-12.59, 0.26, 35.76], [-0.56, 5.9, 33.84], [-14.39, 3.64, 33.83], [-16.19, 3.64, 33.84], [-12.59, 3.64, 33.84], [-0.47, 2.43, 31.94], [-14.43, 0.2, 31.82], [-16.23, 0.11, 31.84], [-12.64, 0.34, 31.9], [-0.85, 5.68, 29.91], [-14.4, 3.79, 29.93], [-16.17, 3.58, 29.96], [-12.61, 3.83, 29.93], [-11.61, 5.08, 28.16], [-14.54, -0.0, 28.51], [-16.31, 6.77, 28.34], [-12.77, 0.17, 28.57], [-6.07, 3.64, 45.24], [-3.33, 1.38, 45.13], [-5.1, 1.61, 45.18], [-1.57, 1.14, 45.18], [-6.11, 0.26, 43.52], [-3.32, 4.78, 43.41], [-5.1, 4.73, 43.44], [-1.54, 4.83, 43.45], [-6.09, 3.64, 41.49], [-3.33, 1.39, 41.53], [-5.13, 1.39, 41.53], [-1.53, 1.39, 41.53], [-6.09, 0.26, 39.61], [-3.32, 4.77, 39.61], [-5.12, 4.77, 39.61], [-1.53, 4.77, 39.61], [-6.09, 3.64, 37.69], [-3.32, 1.39, 37.68], [-5.12, 1.39, 37.69], [-1.53, 1.39, 37.68], [-6.09, 0.26, 35.76], [-3.32, 4.77, 35.76], [-5.12, 4.77, 35.76], [-1.53, 4.77, 35.76], [-6.09, 3.64, 33.84], [-3.32, 1.39, 33.83], [-5.12, 1.39, 33.84], [-1.53, 1.39, 33.84], [-6.09, 0.28, 31.96], [-3.37, 4.66, 31.96], [-5.14, 4.78, 31.91], [-1.59, 4.6, 31.99], [-6.16, 3.64, 30.01], [-3.28, 1.45, 30.06], [-5.05, 1.44, 30.07], [-1.51, 1.34, 30.0], [-0.33, 2.2, 28.2], [-3.56, 4.4, 28.07], [-5.32, 4.72, 27.95], [-1.8, 4.06, 28.04]], "largest_force_eV_per_A": 0.051}, "run_times": ["structure search with the learned potential PET-MAD and D3 (216 atoms): 421 s on 16 vCPUs (AMD EPYC).", "r²SCAN+rVV10 potentials and edges of a bulk crystal in our DFT code, 2 runs (4 atoms): 5 to 9 s each on 16 vCPUs (Intel Xeon).", "HSE06 band edges of a bulk crystal in our DFT code, 2 runs (4 atoms): 7 to 23 s each on 16 vCPUs (AMD EPYC, Intel Xeon).", "r²SCAN+rVV10 relaxation of a slab in our DFT code (216 atoms): 1,450 s on 60 vCPUs (AMD EPYC).", "r²SCAN+rVV10 single point of a slab in our DFT code (216 atoms): 242 s on 60 vCPUs (AMD EPYC).", "r²SCAN+rVV10 relaxation of a slab in our DFT code, 2 runs (96 to 120 atoms): 91 to 287 s each on 16 vCPUs (AMD EPYC).", "r²SCAN+rVV10 single point of a slab in our DFT code, 2 runs (96 to 120 atoms): 125 to 126 s each on 16 vCPUs (AMD EPYC)."]}